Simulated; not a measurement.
{"property": "segregation of a dopant, solute or vacancy to a planar fault", "host": "IrAl", "host_structure": "B2", "fault": "antiphase boundary on (1 1 0), with a shift of 1/2[1 -1 1]", "guest": "Pt on a site of Al", "series": ["Guests on sites of Al at the antiphase boundary on (1 1 0), with a shift of 1/2[1 -1 1] in B2 IrAl"], "definition": "A segregation energy is that of the cell with the guest at a site, less that with it at the reference, 11.7 Å from the fault's middle. A negative one means that the fault binds the guest. As the clean fault relaxed, its two sides moved 0.7 Å sideways from the ideal structure's.", "method": "r²SCAN, with plane waves and PAW, in a fixed periodic cell of 132 sites, in which the faults lie 23 Å apart and the guest 8.5 Å from its images. The learned potential PET-MAD, which knows no charge, relaxed 15 starts, with the guest or its neighbours pushed off each site. r²SCAN relaxed every atom, from each ideal site, keeping each start's symmetry. The plane waves faded out smoothly about a cutoff of 570 eV, with Gaussian smearing of 0.2 eV, and energies are taken to zero width. It was relaxed on 3×3×1 k-points, and its energy is on 9×8×2. The DFT code's search for lower electronic states ran on each final structure, on the coarser mesh, and included magnetic ones. PBEsol and RPBE repeated the main sites as single points on r²SCAN's structures, at 330 and 330 eV. The structures were scaled by 0.999 for PBEsol and 1.013 for RPBE, which brings the pure host to that functional's own volume. There is no spin–orbit coupling, and no vibration or temperature. Neighbours are listed out to 3.16 Å, or to 1.22 times the nearest one's distance if that is more.", "known_errors": "These segregation energies haven't been checked against measurements. Wider or longer cells, or denser k-meshes, moved the energies of ten substitutional solutes in nonmagnetic elemental metals by 0.005 eV (5%) on average, and at most by 0.02. Larger cells weren't tried in compounds. A search with three times the starts and no symmetry changed one of 13 cases drawn at random, none of them an interstitial, by over 0.01 eV. That was Ni in TiN, by 0.06, which can leave its site in several directions. A metal's expansion is an estimate, corrected by the finer mesh's stress and a guessed stiffness, and can differ by 0.05 Å from its relaxed structure's.", "doubts": ["Some of these results are doubtful; see the notes after them."], "segregation_energy_on_the_site_nearest_the_fault's_middle_eV": {"r2SCAN": -0.418, "PBEsol": -0.327, "RPBE": -0.291}, "agreement": "The methods agree on the sign. They span 0.127, or 37% of their mean size.", "sites": [{"height_ang": 1.06, "segregation_energy_eV": {"r2SCAN": -0.418, "PBEsol": -0.327, "RPBE": -0.291}, "r2SCAN": {"without_the_guest": {"neighbours_ang": "1 Ir at 2.554, 2 Ir at 2.563, 2 Ir at 2.625, 2 Ir at 2.670, 2 Al at 2.826, 1 Al at 2.950, 2 Al at 2.994, 1 Al at 3.061", "bader_charge_e": 2.23}, "neighbours_ang": "1 Ir at 2.582, 1 Al at 2.634, 1 Al at 2.640, 2 Ir at 2.649, 1 Ir at 2.674, 1 Ir at 2.679, 2 Ir at 2.849, 1 Al at 2.965, 1 Al at 2.971, 1 Al at 3.062", "move_off_the_site_ang": 0.19, "bader_charge_e": -0.76, "segregation_on_the_coarser_mesh_eV": -0.499}}, {"height_ang": 3.19, "segregation_energy_eV": {"r2SCAN": 0.063, "PBEsol": 0.04, "RPBE": 0.081}, "r2SCAN": {"without_the_guest": {"neighbours_ang": "2 Ir at 2.535, 2 Ir at 2.590, 2 Ir at 2.597, 2 Ir at 2.641, 1 Al at 2.950, 2 Al at 2.994, 1 Al at 2.999, 1 Al at 3.018, 1 Al at 3.061", "bader_charge_e": 2.32}, "neighbours_ang": "2 Ir at 2.605, 4 Ir at 2.651, 2 Ir at 2.716, 1 Al at 2.868, 2 Al at 2.981, 1 Al at 3.000, 1 Al at 3.042, 1 Al at 3.047", "move_off_the_site_ang": 0.05, "bader_charge_e": -0.45, "segregation_on_the_coarser_mesh_eV": -0.059}}, {"height_ang": 5.33, "segregation_energy_eV": {"r2SCAN": 0.323}, "r2SCAN": {"without_the_guest": {"neighbours_ang": "2 Ir at 2.547, 4 Ir at 2.593, 2 Ir at 2.616, 3 Al at 2.993, 1 Al at 2.999, 1 Al at 3.005, 1 Al at 3.018", "bader_charge_e": 2.33}, "neighbours_ang": "2 Ir at 2.641, 4 Ir at 2.657, 2 Ir at 2.667, 1 Al at 2.920, 3 Al at 2.969, 1 Al at 3.008, 1 Al at 3.046", "move_off_the_site_ang": 0.03, "bader_charge_e": -0.47, "segregation_on_the_coarser_mesh_eV": 0.247}}, {"height_ang": 9.57, "segregation_energy_eV": {"r2SCAN": 0.031}, "r2SCAN": {"without_the_guest": {"neighbours_ang": "2 Ir at 2.579, 6 Ir at 2.593, 4 Al at 2.994, 2 Al at 3.000", "bader_charge_e": 2.33}, "neighbours_ang": "6 Ir at 2.666, 2 Ir at 2.673, 4 Al at 2.958, 1 Al at 2.973, 1 Al at 2.978", "move_off_the_site_ang": 0.01, "bader_charge_e": -0.52, "segregation_on_the_coarser_mesh_eV": 0.039}}, {"height_ang": 11.69, "role": "the reference", "stands_at_eV": 0.0, "r2SCAN": {"without_the_guest": {"neighbours_ang": "4 Ir at 2.588, 4 Ir at 2.593, 4 Al at 2.993, 2 Al at 2.998", "bader_charge_e": 2.33}, "neighbours_ang": "8 Ir at 2.669, 2 Al at 2.956, 2 Al at 2.962, 2 Al at 2.969", "move_off_the_site_ang": 0.0, "bader_charge_e": -0.52}}], "relaxation_volume_at_the_reference_from_the_cell's_pressure_r2SCAN_ang3": 4.4, "clean_fault_r2SCAN": {"energy_mJ_per_m2": 576, "expansion_along_the_normal_ang": 0.19, "volume_for_each_site_ang3": 13.52}, "perfect_crystal_r2SCAN": {"space_group": "Pm-3m (221)", "unstrained_cell_to_which_the_indices_refer": {"a_ang": 2.994, "b_ang": 2.994, "c_ang": 2.994, "alpha": 90.0, "beta": 90.0, "gamma": 90.0}, "bulk_modulus_at_fixed_shape_and_sites_GPa": 250}, "structures_r2SCAN": {"about": "The atoms are those nearest the guest, in Å from it, with z along the fault's normal.", "cell_ang": [[0.0, 8.467, 0.0], [-8.981, 0.0, 0.0], [-1.497, 0.723, 23.471]], "at_a_height_of_1.06_ang": ["Pt 0.000 0.000 0.000", "Ir -0.009 1.286 -2.239", "Al 1.468 -0.914 -1.986", "Al -1.481 -0.913 -1.985", "Ir -1.533 -2.135 0.331", "Ir 1.529 -2.139 0.332", "Ir 1.502 2.195 0.273", "Ir -1.508 2.198 0.265", "Ir 1.504 -0.091 2.417", "Ir -1.510 -0.093 2.415", "Al 2.958 0.012 0.196", "Al -2.965 0.015 0.197", "Al -0.006 2.012 2.309", "Al -0.003 -2.198 2.345", "Ir -0.005 -3.075 -2.113", "Ir 2.960 1.163 -2.101", "Ir -2.971 1.166 -2.101", "Al 1.512 3.345 -2.027", "Al -1.525 3.348 -2.028", "Al -0.003 -4.222 0.189", "Al 2.985 2.035 2.323", "Al -2.992 2.033 2.319", "Ir -0.006 -0.840 -4.230", "Al 3.005 -2.207 2.344", "Al -3.013 -2.207 2.344", "Al -0.005 -0.098 4.462", "Al 1.512 1.281 -4.191", "Al -1.525 1.281 -4.193", "Ir 2.994 -3.064 -2.112", "Ir -3.006 -3.062 -2.111"], "at_the_reference": ["Pt 0.000 0.000 0.000", "Ir 1.539 2.179 0.004", "Ir -1.539 -2.179 -0.004", "Ir 1.540 -2.180 -0.004", "Ir -1.540 2.180 0.004", "Ir -1.537 0.005 2.183", "Ir 1.537 -0.005 -2.183", "Ir 1.535 0.005 2.185", "Ir -1.535 -0.005 -2.185", "Al 2.956 0.000 0.000", "Al -2.956 0.000 0.000", "Al -0.001 -2.091 2.097", "Al 0.001 2.091 -2.097", "Al 0.001 -2.097 -2.103", "Al -0.001 2.097 2.103", "Al 0.000 4.234 0.000", "Al 2.995 -2.120 2.127", "Al -2.995 2.120 -2.127", "Al 2.997 2.120 -2.128", "Al -2.997 -2.120 2.128", "Al 2.998 2.123 2.130", "Al -2.998 -2.123 -2.130", "Al 2.999 -2.123 -2.130", "Al -2.999 2.123 2.130", "Al -0.002 -0.004 4.260", "Al 0.002 0.004 -4.260"]}, "notes_on_the_results": {"doubts": ["The two farthest sites differ by 0.031 eV, or 7% of the largest energy near the fault, so the reference is that uncertain."]}, "run_times": ["r²SCAN relaxation of the perfect crystal, in the DFT code (2 atoms): 17 s on 8 vCPUs (AMD EPYC).", "a search of a boundary's structures on the learned potential PET-MAD (22 atoms): 32 s on 16 vCPUs (AMD EPYC).", "r²SCAN relaxation of a fault, with single points of it and of the perfect crystal, in the DFT code (22 atoms): 722 s on 16 vCPUs (AMD EPYC).", "a search of a guest's sites and forms on the learned potential PET-MAD (132 atoms): 59 s on 16 vCPUs (AMD EPYC).", "r²SCAN runs of the wide cell without a guest, in the DFT code, 2 runs (132 atoms): 423 to 1,190 s each on 16 vCPUs (AMD EPYC 9755, Intel Xeon).", "r²SCAN relaxation and single point of a guest at one site, in the DFT code, 4 runs (132 atoms): 952 to 1,675 s each on 32 vCPUs (AMD EPYC, AMD EPYC 9755, Intel Xeon).", "r²SCAN relaxation and single point of a guest at one site, in the DFT code (132 atoms): 1,277 s on 16 vCPUs (AMD EPYC).", "PBEsol search for the perfect crystal's volume, in the DFT code (2 atoms): 5 s on 8 vCPUs (AMD EPYC).", "PBEsol single points on r²SCAN's structures, in the DFT code, 3 runs (132 atoms): 569 to 677 s each on 16 vCPUs (AMD EPYC, Intel Xeon 6975P-C).", "RPBE search for the perfect crystal's volume, in the DFT code (2 atoms): 6 s on 8 vCPUs (AMD EPYC).", "RPBE single points on r²SCAN's structures, in the DFT code, 3 runs (132 atoms): 509 to 1,405 s each on 16 vCPUs (AMD EPYC, Intel Xeon, Intel Xeon 6975P-C)."]}